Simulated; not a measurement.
{"title": "Diffusion of H through Rh, as an interstitial", "series": ["H in elemental metals, between the sites", "Light impurities in Rh, between the sites"], "method": "Plane-wave PAW DFT in VASP 6.6.1, in a neutral periodic cell of the ideal crystal, of fixed size, with no spin–orbit coupling. The supercells have no spin, though PBEsol tested the guest's main structures for a moment. The learned potentials PET-OMat-S 1.0 and PET-MAD-S 1.6 proposed structures and shaped the optimiser's steps, and give none of the values. r²SCAN relaxed them with quicker settings: a coarse 2×2×2 k-mesh, a smearing of 0.2 eV, a cutoff of 400 eV, and softer PAW datasets, some with fewer semicore shells. Those also gave the guest's force constants, by central differences with the host held still. Its final energies are single points at 500 eV, with the recommended or harder datasets, on a 5×5×5 mesh in the coarse mesh's density (Harris's energy), extrapolated from a smearing of 0.1 eV to none. For those each structure was given any symmetry that it had within 0.1 Å, and stretched to those datasets' lattice, which was relaxed at 800 eV. r²SCAN+rVV10, PBEsol and RPBE gave single points at those structures on the coarse mesh, stretched to each one's own lattice (for r²SCAN+rVV10 only to first order, by the pressure), and take r²SCAN's correction for the mesh and its force constants. Each relaxed its own gases and elements.", "search": "Between them the potentials found 7 forms and tried 45 paths. r²SCAN's runs on those that could matter numbered 3 for single points, 2 for relaxations and 1 for searches for saddles. Each new saddle that converged was followed down to its ends. Twenty random cases were searched again, harder and from another seed but with the same potentials. They gave no path that was over 0.02 eV (1%) lower. The guest may push out a host atom that stays near, but the crystal has no other defect. In a real film, grain boundaries are often much faster than the lattice.", "definitions": "A migration barrier is the highest saddle of the lowest path found on which the guest can travel without end in those directions, over its lowest form. Directions are on the conventional cell's three axes. The diffusivity is a lone interstitial's, from harmonic transition-state theory for each hop found, summed over the crystal's network of them. It counts only the guest's own vibrations, and leaves out the host's, tunnelling, recrossing, expansion, melting and changes of phase. The theory fails where a barrier is under a few kT, and an error of 0.1 eV is 0.75 decades at 400 °C. The activation energy and D₀ are those of the tangent to ln D against 1/kT. The permeability is the interstitials' steady flux times a film's thickness, with 1 bar of each named gas on one side and no guest on the other. It assumes a dilute solution, surfaces in equilibrium with the gases, and that no compound of the guest forms, so under a reactive gas it's only a coefficient, to be scaled down to the guest's real activity. A relaxation volume is the defect's swelling of the crystal at a fixed shape: the rise in the cell's pressure times its volume, over the bulk modulus for an even scaling of the perfect crystal. A free crystal's can differ much where the crystal is anisotropic or its atoms shift under pressure, and a small one even in sign. The strain energy is roughly what the even swelling would release, and hasn't been taken off.", "known_errors": "The main method was set against measurements of hydrogen in metals: 7 activation energies were off by 22% on average (0.05 eV, at worst 0.19, and 5 too high), and their changes between hosts by 44%, with the right sign in 11 of the 12 large ones; 6 diffusivities were off by 0.3 decades on average (at worst 0.6, and 4 too high). That missed our marks for the activation energies. Any other quantity here is unchecked. In tests, a still finer mesh moved barriers by up to 0.04 eV (3%) in eight cases, harder datasets at 600 eV by up to 0.01 eV (1%) in six, and a self-consistent density by as much in five. The fine mesh's own correction can be 0.2 eV (about 10%), so the path that the coarse one chose may not be quite the lowest. The cell's size wasn't tested. Relaxation volumes come from the coarse mesh, and were up to 12% off for five interstitials, and probably about 20% for copper's vacancy, though one doubtful test gave 50%. A hop that seemed to lie well under the highest had only one single point, which can miss its top.", "host": {"name": "Rh", "structure": "face-centred cubic", "space_group": "Fm-3m (225)", "r²SCAN lattice constants, Å": [3.806, 3.806, 3.806], "r²SCAN bulk modulus, under a uniform stretch with no relaxation, GPa": 282, "supercell": "108 sites, about 11 Å or more from their images"}, "traps": "In r²SCAN, a vacancy binds this guest by 0.49 eV. Such traps lower the effective diffusivity, but not the steady permeation by interstitials.", "values": {"migration barrier in all three dimensions, eV": {"static": {"r²SCAN": 0.38, "r²SCAN+rVV10": 0.41, "PBEsol": 0.49, "RPBE": 0.37}, "with zero-point energies": {"r²SCAN": 0.45, "r²SCAN+rVV10": 0.48, "PBEsol": 0.56, "RPBE": 0.45}}, "agreement": "r²SCAN, r²SCAN+rVV10, PBEsol and RPBE put the lowest static barrier from 0.37 to 0.49 eV, a spread of 32% of r²SCAN's value.", "diffusivity": {"log₁₀ D, with D in m²/s": {"100 °C": {"r²SCAN": -12.5, "r²SCAN+rVV10": -12.9, "PBEsol": -13.9, "RPBE": -12.4}, "400 °C": {"r²SCAN": -9.7, "r²SCAN+rVV10": -9.9, "PBEsol": -10.5, "RPBE": -9.7}, "800 °C": {"r²SCAN": -8.5, "r²SCAN+rVV10": -8.6, "PBEsol": -9.0, "RPBE": -8.5}}, "activation energy at 400 °C, eV": {"r²SCAN": 0.45, "r²SCAN+rVV10": 0.47, "PBEsol": 0.55, "RPBE": 0.44}, "log₁₀ D₀ at 400 °C, with D₀ in m²/s": {"r²SCAN": -6.4, "r²SCAN+rVV10": -6.4, "PBEsol": -6.4, "RPBE": -6.4}}, "r²SCAN's diffusivity of deuterium over that of H": {"100 °C": 1.51, "400 °C": 0.96, "800 °C": 0.81}, "log₁₀ of the permeability, in atoms m⁻¹ s⁻¹": {"under H₂": {"100 °C": {"r²SCAN": 10.2, "r²SCAN+rVV10": 10.3, "PBEsol": 11.4, "RPBE": 9.2}, "400 °C": {"r²SCAN": 14.3, "r²SCAN+rVV10": 14.3, "PBEsol": 15.0, "RPBE": 13.8}, "800 °C": {"r²SCAN": 16.2, "r²SCAN+rVV10": 16.2, "PBEsol": 16.6, "RPBE": 15.9}}}}, "the lowest form, in r²SCAN": {"form": "The guest lies 1.9 Å from the nearest site, which is one of Rh.", "guest's nearest atoms' distances, Å": {"Rh": [1.94, 1.94, 1.94, 1.94, 1.94, 1.94]}, "guest's Bader charge, e": -0.08, "guest's Bader volume, Å³": 2.3, "quanta of the guest's vibrations, meV": [81, 81, 81], "relaxation volume, Å³": 2.5, "strain energy of the fixed cell, eV": 0.0, "atoms around the guest (x y z from it, Å)": "Rh 0.00 0.00 -1.94; Rh 0.00 0.00 1.94; Rh -1.94 0.00 0.00; Rh 1.94 0.00 0.00; Rh 0.00 -1.94 0.00; Rh 0.00 1.94 0.00; Rh -1.91 -1.91 -1.91; Rh -1.91 1.91 -1.91; Rh 1.91 -1.91 -1.91; Rh 1.91 1.91 -1.91; Rh -1.91 -1.91 1.91; Rh -1.91 1.91 1.91; Rh 1.91 -1.91 1.91; Rh 1.91 1.91 1.91"}, "the highest saddle for travel in all three dimensions, in r²SCAN": {"on a hop in which": "the guest moves 1.65 Å", "form": "The guest lies 1.55 Å from the nearest site, which is one of Rh.", "guest's nearest atoms' distances, Å": {"Rh": [1.68, 1.68, 1.68]}, "guest's Bader charge, e": -0.13, "guest's Bader volume, Å³": 2.4, "quanta of the guest's vibrations across the path, meV": [198, 198], "relaxation volume, Å³": 3.9, "strain energy of the fixed cell, eV": 0.01, "atoms around the guest (x y z from it, Å)": "Rh -0.69 -0.69 1.37; Rh 1.37 -0.69 -0.69; Rh -0.69 1.37 -0.69; Rh 1.27 1.27 1.27; Rh -0.64 -0.64 -2.55; Rh -2.55 -0.64 -0.64; Rh -0.64 -2.55 -0.64; Rh 1.27 1.27 -2.55; Rh -2.55 1.27 1.27; Rh 1.27 -2.55 1.27; Rh 1.27 -0.64 3.17; Rh -0.64 1.27 3.17; Rh 3.17 -0.64 1.27; Rh -0.64 3.17 1.27; Rh 3.17 1.27 -0.64; Rh 1.27 3.17 -0.64"}, "path": {"about": "These hops can be repeated without end, with any steps between forms that differ by under 0.35 Å, which are taken to have no barrier and aren't listed. Energies here are r²SCAN's with the quicker settings, which can be 0.1 eV or more off, over form A, which is the lowest. A form with no energy wasn't fully relaxed in DFT, and its shape may be a learned potential's.", "forms": {"A": {"energy, eV": 0.0, "form": "The guest lies 1.9 Å from the nearest site, which is one of Rh.", "guest's nearest atoms' distances, Å": {"Rh": [1.94, 1.94, 1.94, 1.94, 1.94, 1.94]}}, "B": {"energy, eV": 0.26, "form": "The guest lies 1.65 Å from the nearest site, which is one of Rh.", "guest's nearest atoms' distances, Å": {"Rh": [1.75, 1.75, 1.75, 1.75]}}}, "hops": [{"from": "A", "to": "B", "in which": "the guest moves 1.65 Å", "top, eV": 0.39}, {"from": "B", "to": "A", "in which": "the guest moves 1.65 Å", "top, eV": 0.39}]}, "run_times": ["a perfect crystal, relaxed in r²SCAN in VASP, 3 runs (1 atoms): 52 to 137 s each on 32 vCPUs (AMD EPYC, Intel Xeon).", "a perfect crystal, relaxed in PBEsol in VASP, 2 runs (1 atoms): 45 to 50 s each on 32 vCPUs (AMD EPYC).", "a perfect crystal, relaxed in RPBE in VASP, 2 runs (1 atoms): 49 s each on 32 vCPUs (AMD EPYC).", "a perfect crystal, relaxed in r²SCAN+rVV10 in VASP, 2 runs (1 atoms): 92 to 98 s each on 32 vCPUs (AMD EPYC).", "a reference gas, relaxed in r²SCAN in VASP, with its vibrations (2 atoms): 197 s on 16 vCPUs (AMD EPYC).", "a reference gas, relaxed in PBEsol in VASP, with its vibrations (2 atoms): 195 s on 16 vCPUs (AMD EPYC).", "a reference gas, relaxed in RPBE in VASP, with its vibrations (2 atoms): 90 s on 16 vCPUs (AMD EPYC).", "a reference gas, relaxed in r²SCAN+rVV10 in VASP, with its vibrations (2 atoms): 550 s on 16 vCPUs (AMD EPYC).", "single points in r²SCAN and r²SCAN+rVV10 in VASP, with Bader charges by critic2, and r²SCAN's levels on the fine mesh, 3 runs (108 to 109 atoms): 3,563 to 5,049 s each on 32 vCPUs (AMD EPYC).", "a PBEsol single point in VASP, on the coarse mesh, 3 runs (108 to 109 atoms): 1,050 to 1,475 s each on 16 vCPUs (AMD EPYC).", "a RPBE single point in VASP, on the coarse mesh, 3 runs (108 to 109 atoms): 912 to 1,622 s each on 16 vCPUs (AMD EPYC).", "a search for forms and paths with the learned potential PET-OMat-S 1.0, which only proposes structures (109 atoms): 544 s on 8 vCPUs (AMD EPYC).", "a search for forms and paths with the learned potential PET-MAD-S 1.6, which only proposes structures (109 atoms): 1,009 s on 8 vCPUs (AMD EPYC).", "the choice of the next runs, with any further paths from the learned potential PET-OMat-S 1.0, 3 runs: 2 to 3 s each on 4 vCPUs (AMD EPYC).", "a r²SCAN single point in VASP, to screen a proposed structure, 3 runs (109 atoms): 767 to 1,518 s each on 16 vCPUs (AMD EPYC, Intel Xeon).", "a r²SCAN relaxation in VASP, with the guest's force constants, 2 runs (109 atoms): 1,734 to 1,873 s each on 32 vCPUs (AMD EPYC, Intel Xeon).", "a r²SCAN search for a saddle in VASP, with the guest's force constants and a descent to its ends (109 atoms): 4,424 s on 32 vCPUs (AMD EPYC).", "PBEsol single points in VASP, with and without spin, 2 runs (109 atoms): 1,594 to 2,029 s each on 16 vCPUs (AMD EPYC)."]}